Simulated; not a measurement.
{"property": "local vibrational modes of a defect", "host": "α-Al₂O₃", "formula": "Al2O3", "defect": "C on a site of Al paired with C on a site of O", "symbol": "C_Al–C_O", "charge": "-1", "space_group_of_the_host": "R-3c", "series": ["Local modes of C on a site of Al paired with another defect, in α-Al₂O₃", "Local modes of C_Al–C_O in α-Al₂O₃, by charge", "Local modes of C_Al–C_O(-1) across hosts"], "method": "Every value is calculated by DFT, and not measured, in the plane-wave PAW program VASP 6.6.1, and is in the meta-GGA r²SCAN unless it's under another method's name. The cell has 80 sites, on the lattice of r²SCAN in our DFT code, with one mean-value k-point, a cutoff of 500 eV and the PAW files Al, C_GW_new and O_GW_new. Its charge has a uniform background, and its forces no correction for that. Each run began with a rough one in PBEsol, from neutral atoms, whose mismatch in charge can set off a BRMIX warning there. The form and spin that it starts from were the lowest at this charge in HSE06, in a search of many sites, shapes and spins in our DFT code, on an earlier build, in which this charge is stable for some Fermi levels. That leaves out states whose carrier spreads into the host's bands. Such a search misses a lower form in about 4% of cases. r²SCAN relaxed that start, and moved each light atom (C#2 and C#1) by ±0.02 Å along three axes. The other force constants began as the perfect supercell's in r²SCAN, with guessed springs for new bonds. Those that a local mode needs were then calculated, by further moves along it, until at least 95% of it lay along calculated moves. That analysis is by our own code. To compare methods, the screened hybrid HSE06 and the GGAs PBEsol and RPBE were each set to relax the defect in that cell, and to move it there along the highest of those modes, up to three (only the highest of a degenerate set), allowing for a small change in their shape. All keep that one lattice. Each method's own would change its values. There is no dispersion term, spin–orbit coupling, temperature or zero-point expansion of the lattice.", "lab_check": "For modes of heavier atoms, r²SCAN passed a check against 45 measured lines in semiconductors, with none in an oxide. It found no mode for one. Its harmonic values of the rest were 2.0% off on average and 9% at worst, and its changes between defects in one host were 8% off, with the right sign in 269 of the 270 that were over 3%. HSE06 was about 2% off, and PBEsol and RPBE 3 to 4% too low. Over both H and heavier atoms, 45 isotope shifts were 4.6% off. Most of the measured lines were read in abstracts, reviews and tables, and no mode in a gap of the host's bands was among them.", "known_error": "In 95 defects in oxides, nitrides and other crystals with wide gaps, a cell of about twice this size changed local modes by 0.5% on average and 2.6% at most, but for one that relaxed otherwise. A 2×2×2 k-mesh changed those of about 120 defects by 0.2% on average and 3% at most. Harder PAW files at 950 eV changed 115 defects' modes by 0.5% on average and 7% at most. Moving every atom changed three defects' by at most 0.2%. A mode near a band's edge can count as local in one cell and not in another, and one can be missed if it's weakly localised, above all in a gap, or if it lies mostly on a displaced neighbour. Under 1,000 cm⁻¹ HSE06's values, which come from its forces, are now and then rough. ", "definitions": "A local mode here lies outside the perfect crystal's phonon bands (over 1% above their top, or in a gap and 2.5% clear of them), and has at least 30% of its kinetic energy on the light atoms and their neighbours. The defect's other atoms may have modes of their own, which are given apart, and only where they were calculated and lie over 2% above the bands. The point group is that of the atoms within about 3 Å of the defect, to 0.05 Å. Modes that it makes degenerate are given as one, at their mean, since the cell's shape and its k-points can split them, and can lower the point group too. Wavenumbers are harmonic unless they're called anharmonic, and are for each element's commonest isotope. Whether a mode shows in infrared absorption or Raman scattering isn't calculated. A light atom's force constants and own wavenumbers are with every other atom held, along its three principal axes, and aren't lines of a spectrum. Its quartiles are those of the wavenumbers among which its kinetic energy along that axis is shared once all atoms move. Inside the host's bands these are rough, since they rest mostly on the perfect crystal's force constants, and are no sharp lines. A small v is a vacancy.", "structure_in_r²SCAN": {"shape": "One C lies 0.87 Å from a 6-fold site of Al, with 1 C at 1.32 Å and 2 O at 1.43 to 1.45 Å. One C lies on a 4-fold site of O, with 1 C at 1.32 Å, 3 Al at 1.94 to 2.08 Å and 2 O at 2.43 to 2.45 Å. Those two atoms are 1.32 Å apart.", "point_group": "C1", "atoms_Å": {"C#1": "0.000 0.000 0.000", "C#2": "-1.317 -0.056 0.016", "O#3": "0.746 1.222 0.032", "O#4": "0.865 -1.161 0.009", "Al#5": "-2.308 1.417 0.800", "Al#6": "-2.168 -1.366 -1.353", "Al#7": "-2.312 -1.373 1.278", "O#8": "-0.716 -1.362 -2.362"}, "largest_force_left_eV/Å": 0.005}, "electrons_in_r²SCAN": {"net_spin_μB": 0, "least_gap_within_one_spin_at_the_k_point_eV": 4.01, "energies_of_other_net_spins_above_it_unrelaxed_eV": {"2 μB": 3.19}}, "top_of_the_host's_phonon_bands_in_r²SCAN": "877 cm⁻¹, from the force constants of a perfect cell of 190 sites. Those lack the long-range field of the longest longitudinal optical waves, which may lie higher, or in a gap. Without that field a gap among the optical bands can also close, and a mode in it then isn't listed.", "local_modes": [{"r²SCAN_wavenumber_cm⁻¹": 1581, "degeneracy": 1, "lies": "80% above the host's phonon bands", "motion": "It's shared by C#1 and C#2.", "shares_of_its_kinetic_energy": {"C#1": 0.5, "C#2": 0.48}, "moves_for_a_longest_of_1": {"C#1": "1.00 0.06 -0.02", "C#2": "-0.98 -0.03 0.05"}, "changes_of_bonds_with_those_moves": {"C#1–C#2": 1.98, "C#2–Al#5": -0.5, "C#2–Al#6": -0.38, "C#2–Al#7": -0.51, "C#1–O#3": -0.56, "C#1–O#4": -0.53}, "direction_of_C#1's_move": "89° from the c axis", "isotopes_in_r²SCAN": [{"change": "¹³C in place of ¹²C at C#2 and C#1", "wavenumber_cm⁻¹": 1519, "shift_cm⁻¹": -61.5}], "by_method_cm⁻¹": {"r²SCAN": 1581, "HSE06": 1599, "PBEsol": 1562, "RPBE": 1566}, "methods'_range_as_%_of_their_mean": 2.4}, {"r²SCAN_wavenumber_cm⁻¹": 952, "degeneracy": 1, "lies": "9% above the host's phonon bands", "shares_of_its_kinetic_energy": {"C#2": 0.37, "C#1": 0.31, "O#4": 0.05, "O#3": 0.05, "Al#5": 0.04}, "moves_for_a_longest_of_1": {"C#1": "-0.28 -0.87 -0.05", "C#2": "-0.39 0.88 0.27", "O#3": "0.12 0.28 0.01", "O#4": "0.31 0.05 0.01", "Al#5": "0.07 -0.17 -0.08", "Al#7": "0.05 0.00 -0.03", "O#8": "0.09 -0.05 -0.14"}, "changes_of_bonds_with_those_moves": {"C#2–Al#5": -1.18, "C#2–Al#6": 0.56, "C#2–Al#7": 0.17, "C#1–O#3": 1.19, "C#1–O#4": -0.39}, "direction_of_C#2's_move": "74° from the c axis", "isotopes_in_r²SCAN": [{"change": "¹³C in place of ¹²C at C#2 and C#1", "wavenumber_cm⁻¹": 928, "shift_cm⁻¹": -23.8}], "by_method_cm⁻¹": {"r²SCAN": 952, "HSE06": 990, "PBEsol": 945, "RPBE": 943}, "methods'_range_as_%_of_their_mean": 5.0}, {"r²SCAN_wavenumber_cm⁻¹": 911, "degeneracy": 1, "lies": "4% above the host's phonon bands, but so near them that the longest longitudinal optical waves, which the cell lacks, may reach it", "shares_of_its_kinetic_energy": {"C#1": 0.17, "O#8": 0.15, "C#2": 0.14, "O#3": 0.12, "O#4": 0.11}, "moves_for_a_longest_of_1": {"C#1": "-0.77 0.64 -0.03", "C#2": "-0.82 -0.39 0.17", "O#3": "0.71 0.18 0.11", "O#4": "0.55 -0.41 -0.03", "Al#5": "0.15 -0.10 -0.06", "Al#6": "-0.10 0.09 0.18", "Al#7": "0.07 0.08 -0.12", "O#8": "0.55 -0.34 -0.49"}, "changes_of_bonds_with_those_moves": {"C#2–Al#5": -0.37, "C#2–Al#6": -0.61, "C#2–Al#7": -0.91, "C#1–O#3": 0.38, "C#1–O#4": 1.63}, "isotopes_in_r²SCAN": [{"change": "¹³C in place of ¹²C at C#2 and C#1", "wavenumber_cm⁻¹": 902, "shift_cm⁻¹": -9.2}], "by_method_cm⁻¹": {"r²SCAN": 911, "HSE06": 945, "PBEsol": 905, "RPBE": 905}, "methods'_range_as_%_of_their_mean": 4.4}], "light_atoms_in_r²SCAN": [{"atom": "C#2", "neighbours_Å": {"C#1": 1.318, "Al#5": 1.941, "Al#6": 2.077, "Al#7": 2.078}, "principal_axes": [{"axis": "-1.00 -0.01 0.07", "force_constant_eV/Å²": 64.9, "own_wavenumber_cm⁻¹": 1213, "quartiles_cm⁻¹": [740, 950, 1580]}, {"axis": "0.01 0.96 0.29", "force_constant_eV/Å²": 28.4, "own_wavenumber_cm⁻¹": 803, "quartiles_cm⁻¹": [660, 860, 950]}, {"axis": "-0.07 0.29 -0.95", "force_constant_eV/Å²": 14.1, "own_wavenumber_cm⁻¹": 565, "quartiles_cm⁻¹": [450, 520, 640]}]}, {"atom": "C#1", "neighbours_Å": {"C#2": 1.318, "O#3": 1.432, "O#4": 1.448}, "principal_axes": [{"axis": "-1.00 -0.08 0.02", "force_constant_eV/Å²": 65.8, "own_wavenumber_cm⁻¹": 1221, "quartiles_cm⁻¹": [650, 1580, 1580]}, {"axis": "-0.08 1.00 -0.06", "force_constant_eV/Å²": 25.7, "own_wavenumber_cm⁻¹": 763, "quartiles_cm⁻¹": [600, 780, 950]}, {"axis": "0.01 0.06 1.00", "force_constant_eV/Å²": 19.9, "own_wavenumber_cm⁻¹": 671, "quartiles_cm⁻¹": [580, 710, 770]}]}], "bonds_by_method_Å": {"C#1–C#2": {"r²SCAN": 1.318, "HSE06": 1.321, "PBEsol": 1.326, "RPBE": 1.325}}, "host_crystal": {"primitive_cell_Å": ["-4.7596 0.0000 0.0000", "2.3798 -4.1219 0.0000", "-2.3798 1.3740 4.3321"], "supercell_matrices": {"80 sites": [[-2, -2, 0], [-2, 0, 0], [0, 0, -2]]}}, "run_times": ["r²SCAN relaxation, force constants and local modes, in VASP, in the small cell (80 atoms): 2,687 s on 16 vCPUs (AMD EPYC).", "HSE06 relaxation and displacements, in VASP, in the small cell (80 atoms): 2,034 s on 16 vCPUs (Intel Xeon).", "PBEsol relaxation and displacements, in VASP, in the small cell (80 atoms): 412 s on 16 vCPUs (AMD EPYC).", "RPBE relaxation and displacements, in VASP, in the small cell (80 atoms): 357 s on 16 vCPUs (AMD EPYC).", "r²SCAN single point at another spin, in VASP, in the small cell (80 atoms): 73 s on 16 vCPUs (AMD EPYC)."]}